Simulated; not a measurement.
{"series": "Adsorption of the compounds SiX4 on GaN(0001), with OH on three in four of the top Ga atoms and H₂O on the rest, beyond DFT", "what_changes": "the ligands", "about": "These values are gathered from the members' own records, and the series may have further members that aren't given here. A pair of members is compared in the methods that have both. The methods disagree on it if two put it in opposite orders, each by more than any stated margin, and it's otherwise too close to tell if one is within that margin. Signs are counted likewise. A percentage is null where the mean size is within the margin. Agreement between methods doesn't show that they're right.", "quantities": [{"quantity": "adsorption energy, in eV", "methods_and_checks": ["Plane-wave PAW DFT, with one adsorbate in a periodic slab's cell. A learned potential proposed the poses, r²SCAN+rVV10 relaxed the best, and the other functionals took its lowest structure, which they relaxed again on metals and left as it was elsewhere, so another form may be lower in them. Each value is for the lowest structure found in which the adsorbate stays whole, counted from the clean slab and the free adsorbate, and is negative for binding. A member that reacted in every start, or in effect in its lowest structure, is missing. Reactions weren't searched for and no barrier was calculated, so a member with no remark on a lower product may be only metastable too. Members can also differ in their cell, as each one's coverage shows, and unlike surfaces in their slab's thickness and in how fully they're ended. The methods beyond DFT are single points on r²SCAN+rVV10's structures. The RPA takes the whole slab and PBEsol's orbitals, and rSE adds renormalised single excitations. A CCSD(T)-corrected value is RPA+rSE's on the slab, or failing that r²SCAN+rVV10's, plus CCSD(T)'s difference from it on a capped cluster."], "members": [{"member": "SiH4", "note": "1.0 per nm²; no bond to the surface; counted from a metastable form of the clean slab; the search also met a lower product of a reaction, at -0.76 eV in r²SCAN+rVV10; in r²SCAN+rVV10 its class is unchecked against measurements; in RPA+rSE its class is unchecked against measurements", "RPA+rSE": -0.19, "RPA": -0.14, "r²SCAN+rVV10": -0.21, "rev-vdW-DF2": -0.18, "RPBE-D3": -0.19, "HSE06-D3": -0.24, "ωB97M-V": -0.23}, {"member": "SiCl4", "note": "1.0 per nm²; Si bonded to the surface's O at 1.60 Å, hydrogen-bonded, with 1 Si–Cl bond much stretched, with 3 O–H bonds of the slab opened; counted from a metastable form of the clean slab; the search also met a lower product of a reaction, at -1.69 eV in r²SCAN+rVV10; in r²SCAN+rVV10 its class is unchecked against measurements; its own record has a doubt; in RPA+rSE its class is unchecked against measurements; a value beyond DFT has a doubt", "RPA+rSE": -0.53, "RPA": -0.27, "r²SCAN+rVV10": -0.76, "rev-vdW-DF2": -0.61, "RPBE-D3": -0.23, "HSE06-D3": -0.93, "ωB97M-V": -0.56}], "agreement": {"margin": 0.05, "all methods": {"on_each_member's_sign": {"agree": 2, "disagree": 0}, "on_each_pair's_order": {"agree": 0, "disagree": 0, "too_close_to_tell": 1}}, "RPA against RPA+rSE": {"on_each_member's_sign": {"agree": 2, "disagree": 0}, "on_each_pair's_order": {"agree": 1, "disagree": 0}, "mean_difference": 0.155, "mean_absolute_difference_as_percent_of_the_mean_size": 43.1, "mean_absolute_difference_in_changes_between_members_as_percent_of_their_mean_size": 61.8}, "r²SCAN+rVV10 against RPA+rSE": {"on_each_member's_sign": {"agree": 2, "disagree": 0}, "on_each_pair's_order": {"agree": 1, "disagree": 0}, "mean_difference": -0.125, "mean_absolute_difference_as_percent_of_the_mean_size": 34.7, "mean_absolute_difference_in_changes_between_members_as_percent_of_their_mean_size": 61.8}, "rev-vdW-DF2 against RPA+rSE": {"on_each_member's_sign": {"agree": 2, "disagree": 0}, "on_each_pair's_order": {"agree": 1, "disagree": 0}, "mean_difference": -0.035, "mean_absolute_difference_as_percent_of_the_mean_size": 12.5, "mean_absolute_difference_in_changes_between_members_as_percent_of_their_mean_size": 26.5}, "RPBE-D3 against RPA+rSE": {"on_each_member's_sign": {"agree": 2, "disagree": 0}, "on_each_pair's_order": {"agree": 0, "disagree": 0, "too_close_to_tell": 1}, "mean_difference": 0.15, "mean_absolute_difference_as_percent_of_the_mean_size": 41.7, "mean_absolute_difference_in_changes_between_members_as_percent_of_their_mean_size": 88.2}, "HSE06-D3 against RPA+rSE": {"on_each_member's_sign": {"agree": 2, "disagree": 0}, "on_each_pair's_order": {"agree": 1, "disagree": 0}, "mean_difference": -0.225, "mean_absolute_difference_as_percent_of_the_mean_size": 62.5, "mean_absolute_difference_in_changes_between_members_as_percent_of_their_mean_size": 102.9}, "ωB97M-V against RPA+rSE": {"on_each_member's_sign": {"agree": 2, "disagree": 0}, "on_each_pair's_order": {"agree": 1, "disagree": 0}, "mean_difference": -0.035, "mean_absolute_difference_as_percent_of_the_mean_size": 9.7, "mean_absolute_difference_in_changes_between_members_as_percent_of_their_mean_size": 2.9}}}]}